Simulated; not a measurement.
{"material": "P-6m2 NbN(10-10) on R3m GeTe(11-20)", "family": "metals on semiconductors and insulators", "design": {"substrate": "GeTe", "film": "NbN P-6m2", "fit": 1}, "method": "One abrupt interface between two stoichiometric slabs in vacuum, at 0 K, with the film strained to the substrate. Indices are on the axes of each space group's standard setting. Each crystal was relaxed beforehand in r²SCAN+rVV10 in VASP. The learned potential PET-MAD ranked its faces and endings, and with D3 chose the arrangement, and but for magnetic metals and some other magnets set the film's thinning and inner displacements and each slab's far face, which DFT holds as they are. r²SCAN+rVV10 in our DFT code (PAW, 480 eV, dipole correction) relaxed up to 6 Å on each side of the interface, and the same atoms of each slab alone, for up to three pairs of endings. The values are those of the pair with the highest work of separation less the cost of its two cuts, which is the potential's less what the bare slabs gain in DFT. Band edges are those of the unstrained bulk crystals in HSE06, plus any spin–orbit shift, lined up by the atoms' potentials in each slab's middle, and followed to the interface along any field there. The spin–orbit shifts of GeTe are HSE06's own, on that build. They're how far the whole zone's edges move, against the mean potential, when the coupling is turned on.", "check_against_measurements": {"summary": "The barriers were compared with published measurements on 249 pairs, whatever face was measured and with a pair's two barriers related by its measured gap, and were 0.45 eV off for electrons and 0.53 for holes (root mean square), with the largest misses on wide gaps. Their differences between two substrates under one metal beat predicting none, though for electrons only narrowly without the gaps of over 5 eV, but those between two metals on one substrate didn't: they were 0.44 eV off against 0.38, though 70% of those measured at 0.2 eV or more had the right sign. The works were compared with those of 62 pairs, mostly from liquid drops on ceramics or glass and then raised by 28% (the median by which the solid metals' calculated surface energies exceed their liquids' measured surface tensions), and were 0.76 J/m² too high on average, most of all on nitrides, SiC and diamond, and their differences were worse than predicting none (1.04 against 0.54 J/m²). The dipole is unchecked. Where two metals' barriers were calculated to differ by 0.65 eV or more, the measured difference was typically a third of that, so a ranking of metals is the calculation's, and may not hold in real contacts. The 25 electron barriers that were calculated at 0.6 eV or less, with 1.5 eV or more for holes, were 0.5 eV too low on average. About a fifth of the library was added after this comparison: most of its magnets, ordered alloys and semimetals, every crystal of over 24 atoms, and those with Pr, Nd or a noble gas. Eleven electron barriers with those metals, seven of them Cr's, were then 0.77 eV off, or 0.43 without Cr on BN, which was 2.2 eV too low. Three more were stopped unfinished.", "properties": {"electron barrier": {"bar": "missed, with an error in a change of substrate of 0.63 eV, against a bar of 0.40 and 1.31 for predicting no change", "least_change_taken_as_resolved": "0.65 eV"}, "hole barrier": {"bar": "missed, with an error in a change of substrate of 0.80 eV, against a bar of 0.40 and 1.71 for predicting no change", "least_change_taken_as_resolved": "0.8 eV"}}, "failed": {"a barrier's change between two metals on one substrate": "an error of 0.44 eV, against a bar of 0.40 and 0.38 for predicting no change", "work of separation": "an error in a change of 1.04 J/m², against a bar of 0.45 and 0.54 for predicting no change"}}, "known_limit": "Against measurements of liquid metals on crystals with a gap, this method's works of separation did worse than predicting no change. They are those of ideal, clean faces, and can be many times the measured ones, above all on diamond, SiC and nitrides. Our DFT code often warns that a k-mesh, which is shifted off Γ, lacks the crystal's symmetry. For 107 bulk crystals with that warning, the HSE06 gaps were within 0.1 eV of VASP's. Its effect on the slabs is untested.", "warnings": ["Nothing tests how far the two crystals would react in time, or whether this interface could be grown. Other faces, endings or oxygen contents can give very different values."], "caution": "Some of these results are doubtful; see the notes after them.", "substrate": {"formula": "GeTe", "space_group": "R3m", "lattice_lengths_A": [4.177, 4.177, 10.751], "face": "(11-20)", "cells_in_the_ending": 1, "outer_planes_before_relaxing": "GeTe, GeTe at 2.1 Å", "on_the_relaxed_bare_face": "each element's outermost atom lies at a depth of 0.0 Å for Te and 0.2 Å for Ge", "hse06_gap_eV": 0.6, "r2scan_rvv10_gap_without_spin_orbit_coupling_eV": 0.55, "spin_orbit_coupling_included": true, "bare_ionisation_energy_eV": 4.68, "bare_electron_affinity_eV": 4.08}, "film": {"formula": "NbN", "space_group": "P-6m2", "lattice_lengths_A": [2.948, 2.948, 2.873], "face": "(10-10)", "cells_in_the_ending": 1, "outer_planes_before_relaxing": "N, Nb at 0.9 Å, N at 2.6 Å", "on_the_relaxed_bare_face": "each element's outermost atom lies at a depth of 0.0 Å for N and 0.6 Å for Nb", "note": "The lattice lengths are the unstrained crystal's, and the bare levels the strained film's.", "bare_work_function_eV": 5.51}, "fit": "6 cells of NbN(10-10) on 2 of GeTe(11-20), with [1-210] along [2-201], in 51.9 Å² and 104 atoms; the film is strained by +3.5% and −1.5% in the plane and −0.5% along its normal", "values": {"electron_barrier_eV": 0.88, "hole_barrier_eV": -0.28, "work_of_separation_J_per_m2": 0.7, "shortest_distance_across_A": 1.98, "interface_dipole_eV": 0.55}, "standard_errors": {"electron_barrier_eV": 0.28, "hole_barrier_eV": 0.28, "interface_dipole_eV": 0.28}, "definitions": {"electron_barrier_eV": "The substrate's conduction edge less the Fermi level.", "hole_barrier_eV": "The Fermi level less the substrate's valence edge.", "work_of_separation_J_per_m2": "The energy to part the interface into two relaxed slabs, with the film still strained.", "shortest_distance_across_A": "The shortest distance between an atom of the substrate and one of the film.", "interface_dipole_eV": "How far joining raises the film's levels against the substrate's, from where a common vacuum level puts them.", "standard_errors": "Rough allowances for tied endings, a field in a slab, charge in r²SCAN's bands or a semimetal's gap on the k-mesh. They aren't statistical, and leave out the method's own error."}, "search": ["the learned potential PET-MAD, with D3's dispersion, relaxed 32 placings, and has a work of separation of 0.70 J/m² for this one", "GeTe ends, before relaxing and in one cell of its face, in GeTe, GeTe at 2.1 Å", "NbN ends, before relaxing and in one cell of its face, in N, Nb at 0.9 Å, N at 2.6 Å"], "other_endings": [], "bonding": "shortest distance across 1.98 Å (N–Ge, the film's atom first); contacts within 1.17 times their covalent radii and 0.7 Å of both atoms' shortest: N–Ge 3.9 per nm² at 1.98–2.01 Å, Nb–Te 3.9 per nm² at 3.28–3.42 Å", "structure": {"cell_A": [[0.281, 6.002, 0.0], [-8.639, 0.0, 0.0], [0.0, 0.0, 48.0]], "symbols": "Ge Te Ge Te Ge Te Ge Te Ge Te Ge Te Ge Te Ge Te Ge Te Ge Te Ge Te Ge Te Ge Te Ge Te Ge Te Ge Te Ge Te Ge Te Ge Te Ge Te Ge Te Ge Te Nb N Nb N Nb N Nb N Nb N Nb N Nb N Nb N Nb N Nb N Nb N Nb N Nb N Nb N Nb N Nb N Nb N Nb N Nb N Nb N Nb N Nb N Nb N Nb N Nb N Nb N Nb N Nb N Nb N Nb N", "substrate_atoms": 44, "positions_from_the_learned_potential_A": [[-0.3, 0.07, 7.17], [-0.21, 2.76, 6.9], [-2.24, 2.94, 8.78], [-2.24, 5.78, 8.98], [-0.09, 0.08, 11.25], [-0.18, 2.79, 11.17], [-2.04, 2.99, 13.23], [-2.19, 5.79, 13.23], [0.26, 5.99, 15.32], [-0.17, 2.79, 15.32], [-2.04, 2.99, 17.41], [-2.19, 5.79, 17.41], [0.26, 5.99, 19.5], [-0.17, 2.79, 19.5], [-2.04, 2.99, 21.59], [-2.19, 5.79, 21.59], [-0.03, 0.07, 23.68], [-0.16, 2.85, 23.6], [-2.11, 3.06, 25.93], [-2.29, 5.85, 26.32], [-0.13, 5.32, 28.38], [0.1, 2.81, 27.58], [-4.62, 0.07, 7.17], [-4.53, 2.76, 6.9], [-6.56, 2.94, 8.78], [-6.56, 5.78, 8.98], [-4.41, 0.08, 11.25], [-4.5, 2.79, 11.17], [-6.36, 2.99, 13.23], [-6.51, 5.79, 13.23], [-4.06, 5.99, 15.32], [-4.49, 2.79, 15.32], [-6.36, 2.99, 17.41], [-6.51, 5.79, 17.41], [-4.06, 5.99, 19.5], [-4.49, 2.79, 19.5], [-6.36, 2.99, 21.59], [-6.51, 5.79, 21.59], [-4.47, 0.05, 24.0], [-4.43, 2.82, 23.59], [-6.48, 3.24, 25.69], [-6.5, 5.99, 25.71], [-4.34, 5.36, 28.31], [-4.66, 2.83, 27.65], [-8.23, 0.32, 41.1], [-0.82, 4.82, 40.29], [-8.02, 4.83, 38.6], [-0.89, 3.32, 37.74], [-8.23, 0.32, 36.05], [-0.82, 4.83, 35.2], [-8.02, 4.82, 33.5], [-0.89, 3.33, 32.65], [-8.07, 3.29, 30.92], [-0.83, 4.84, 30.22], [-8.09, 3.33, 41.1], [-0.96, 1.82, 40.29], [-8.16, 1.83, 38.6], [-1.03, 0.32, 37.74], [-8.09, 3.32, 36.05], [-0.96, 1.82, 35.2], [-8.16, 1.83, 33.51], [-1.03, 0.32, 32.67], [-8.21, 0.34, 30.95], [-0.98, 1.8, 30.32], [-2.47, 0.32, 41.1], [-3.7, 4.82, 40.29], [-2.26, 4.83, 38.6], [-3.77, 3.32, 37.74], [-2.47, 0.32, 36.05], [-3.7, 4.83, 35.2], [-2.26, 4.82, 33.5], [-3.77, 3.33, 32.64], [-2.33, 3.28, 30.92], [-3.66, 4.84, 30.2], [-2.33, 3.33, 41.1], [-3.84, 1.82, 40.29], [-2.4, 1.83, 38.6], [-3.91, 0.32, 37.74], [-2.33, 3.32, 36.05], [-3.84, 1.82, 35.2], [-2.4, 1.82, 33.5], [-3.91, 0.32, 32.67], [-2.47, 0.36, 30.96], [-3.81, 1.8, 30.32], [-5.35, 0.32, 41.1], [-6.58, 4.82, 40.29], [-5.14, 4.83, 38.6], [-6.65, 3.32, 37.74], [-5.35, 0.32, 36.05], [-6.58, 4.83, 35.2], [-5.13, 4.82, 33.5], [-6.65, 3.32, 32.65], [-5.23, 3.29, 30.88], [-6.59, 4.83, 30.26], [-5.21, 3.33, 41.1], [-6.72, 1.82, 40.29], [-5.28, 1.83, 38.6], [-6.79, 0.32, 37.74], [-5.21, 3.32, 36.05], [-6.72, 1.82, 35.2], [-5.27, 1.82, 33.5], [-6.78, 0.32, 32.67], [-5.37, 0.34, 30.94], [-6.73, 1.8, 30.31]], "relaxed_positions_A": [[-0.3, 0.07, 7.17], [-0.21, 2.76, 6.9], [-2.24, 2.94, 8.78], [-2.24, 5.78, 8.98], [-0.09, 0.08, 11.25], [-0.18, 2.79, 11.17], [-2.04, 2.99, 13.23], [-2.19, 5.79, 13.23], [0.26, 5.99, 15.32], [-0.17, 2.79, 15.32], [-2.04, 2.99, 17.41], [-2.19, 5.79, 17.41], [0.26, 5.99, 19.5], [-0.17, 2.79, 19.5], [-2.04, 2.99, 21.59], [-2.19, 5.79, 21.59], [-0.02, 0.02, 23.66], [-0.19, 2.84, 23.64], [-2.06, 3.01, 25.88], [-2.26, 5.8, 26.21], [-0.12, 5.23, 28.35], [0.13, 2.69, 27.57], [-4.62, 0.07, 7.17], [-4.53, 2.76, 6.9], [-6.56, 2.94, 8.78], [-6.56, 5.78, 8.98], [-4.41, 0.08, 11.25], [-4.5, 2.79, 11.17], [-6.36, 2.99, 13.23], [-6.51, 5.79, 13.23], [-4.06, 5.99, 15.32], [-4.49, 2.79, 15.32], [-6.36, 2.99, 17.41], [-6.51, 5.79, 17.41], [-4.06, 5.99, 19.5], [-4.49, 2.79, 19.5], [-6.36, 2.99, 21.59], [-6.51, 5.79, 21.59], [-4.46, -0.02, 23.97], [-4.46, 2.8, 23.62], [-6.45, 3.3, 25.74], [-6.51, 6.0, 25.69], [-4.31, 5.3, 28.29], [-4.7, 2.75, 27.68], [-8.23, 0.34, 41.06], [-0.82, 4.84, 40.25], [-8.02, 4.84, 38.57], [-0.9, 3.34, 37.71], [-8.23, 0.34, 36.01], [-0.82, 4.84, 35.17], [-8.02, 4.84, 33.47], [-0.89, 3.35, 32.61], [-8.08, 3.33, 30.9], [-0.83, 4.85, 30.16], [-8.09, 3.34, 41.06], [-0.96, 1.83, 40.25], [-8.16, 1.84, 38.57], [-1.04, 0.34, 37.71], [-8.09, 3.34, 36.01], [-0.96, 1.84, 35.17], [-8.16, 1.84, 33.48], [-1.03, 0.33, 32.64], [-8.21, 0.37, 30.94], [-0.99, 1.82, 30.32], [-2.47, 0.34, 41.06], [-3.7, 4.84, 40.25], [-2.26, 4.84, 38.57], [-3.77, 3.34, 37.71], [-2.47, 0.34, 36.01], [-3.7, 4.84, 35.17], [-2.26, 4.83, 33.47], [-3.77, 3.35, 32.61], [-2.34, 3.31, 30.9], [-3.68, 4.85, 30.15], [-2.33, 3.34, 41.06], [-3.84, 1.83, 40.25], [-2.4, 1.84, 38.57], [-3.92, 0.34, 37.71], [-2.33, 3.34, 36.01], [-3.84, 1.84, 35.17], [-2.4, 1.84, 33.47], [-3.91, 0.33, 32.63], [-2.47, 0.38, 30.93], [-3.82, 1.82, 30.33], [-5.35, 0.34, 41.06], [-6.58, 4.84, 40.25], [-5.14, 4.84, 38.57], [-6.65, 3.34, 37.71], [-5.35, 0.34, 36.01], [-6.58, 4.84, 35.17], [-5.14, 4.83, 33.47], [-6.65, 3.34, 32.63], [-5.24, 3.32, 30.87], [-6.61, 4.84, 30.27], [-5.21, 3.34, 41.06], [-6.72, 1.83, 40.25], [-5.28, 1.84, 38.57], [-6.79, 0.34, 37.71], [-5.21, 3.34, 36.01], [-6.72, 1.84, 35.17], [-5.28, 1.84, 33.47], [-6.79, 0.33, 32.64], [-5.37, 0.36, 30.92], [-6.73, 1.82, 30.34]], "largest_force_eV_per_A": 0.033}, "notes_on_the_results": {"warnings": ["The Fermi level has reached r²SCAN's own valence band, whose carriers hold it back, so the barriers are less sure. The edges are read just behind the relaxed atoms.", "A negative barrier's size isn't reliable, since the edges were corrected after the charge had settled, and the k-mesh misses the band's extremum. It means that there is little or no barrier, and that the other is about the gap.", "The comparison with measurements had no search of the whole zone, and took every spin–orbit shift from r²SCAN, so it doesn't test how the edges of GeTe are found here."]}, "run_times": ["structure search with the learned potential PET-MAD and D3 (104 atoms): 171 s on 16 vCPUs (AMD EPYC).", "r²SCAN+rVV10 potentials and edges of a bulk crystal in our DFT code (2 atoms): 11 s on 16 vCPUs (AMD EPYC).", "HSE06 band edges of a bulk crystal in our DFT code (2 atoms): 11 s on 16 vCPUs (AMD EPYC).", "r²SCAN+rVV10 relaxation of a slab in our DFT code, 3 runs (44 to 104 atoms): 34 to 249 s each on 16 vCPUs (AMD EPYC).", "r²SCAN+rVV10 single point of a slab in our DFT code, 3 runs (44 to 104 atoms): 17 to 182 s each on 16 vCPUs (AMD EPYC).", "HSE06 band edges of GeTe, at listed points and over the zone, in our DFT code (2 atoms): 11 s on 16 vCPUs (AMD EPYC).", "HSE06 band edges of GeTe over the zone, without and with spin–orbit coupling, each started from r²SCAN, in our DFT code (2 atoms): 110 s on 16 vCPUs (Intel Xeon)."]}